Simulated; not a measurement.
{"series": "Thermal ALD from RuO4 and N2H4", "what_changes": "the film or its face", "about": "These values are gathered from the members' own records, and the series may have further members that aren't given here. A pair of members is compared in the methods that have both. The methods disagree on it if two put it in opposite orders, each by more than any stated margin, and it's otherwise too close to tell if one is within that margin. Signs are counted likewise. A percentage is null where the mean size is within the margin. Agreement between methods doesn't show that they're right.", "quantities": [{"quantity": "the lowest temperature at which the film grows, limited or not, in K", "methods_and_checks": ["Our own mean-field simulations of thermal ALD on one face of the film, every 25 °C from 50 to 650 °C, with rate constants from plane-wave DFT: rev-vdW-DF2's structures and vibrations, and each functional's single points. Doses are 10 Pa of the precursor for 2 s and 100 Pa of each co-reactant for 10 s. optB88-vdW is close kin to rev-vdW-DF2, and RPBE has no dispersion, which can give a molecule a false barrier to landing. The model has only the film's own surface and buries free carbon only where a quantity says so, so it can miss the decomposition that ends a real window. It assumes that by-products never return, so that an uphill cycle can run, that a dose of Si or B limits itself, and that just one layer of a compound film can react in a cycle, and mixes freely. It also assumes that H and a co-reactant's own species don't crowd the precursor's, though in DFT's layers they do. Many windows rest on that, so a note gives rev-vdW-DF2's value with shared crowding where it differs. Each cycle has its own list of steps, whose choice can change a carbon-bearing precursor's growth hundreds of times, and decide whether there is any. A full layer can jam, since a step's products need their whole size in it, which can give a false lack of growth. Growth can be very sensitive to those sizes: making one residue 7% smaller cut one cycle's a hundredfold, and giving fragments that differ only in H their own sizes, in place of one, moved some onsets by over 200 K, in several functionals alike. Growth counts as the film's where it's near its composition, the precursor doesn't go on depositing with its residues, and no one foreign solid stays favoured, with over one atom a nm² of its foreign elements on the face, through all the doses (in unlimited growth, the precursor's) of the last cycle, or of most of the last ones where they swing. One usually is after some dose, so a real film may be impure. Growth doesn't count as self-limited where a longer dose of the precursor, or of a co-reactant with Al or Zn, was found to raise the deposit steeply, to several layers. All four functionals put every checked deposition from a halide, a carbonyl or RuO4 too far uphill, by about half of its enthalpy's mean size, so a lack of growth, or etching, may be false even where they agree. This model missed our pass mark against published processes (70% of each outcome right, and temperatures within 50 K, better than guessing their median and 75% in order). So did an earlier version, whose cases guided its changes. It ran at its own doses, on flat faces, and is fitted to no case, but wasn't built blind to any. Growth counted, self-limited or not, at any temperature that the paper tried, unless one foreign solid stayed favoured. The figures are rev-vdW-DF2's. Its new cases are too few for a pass. Of 6 processes that grew the metal, it grew it in 3, but all of those are just old cases with one more dose. In 6 that grew an oxide or a nitride, it grew no metal, but nothing else either. For 7 precursors, its temperatures of decomposition were a mean 219 K from the published ones (42% of the absolute temperature; +162 K with its sign), or 120 K (23%; +40 K) if their carbon can become graphite, against 85 K for guessing their median. Many of the published ones are only upper bounds, and one is disputed. On the old cases, which are no test of the changes, it grew the metal in 19 of the 24 that did (RPBE in 4, and rev-vdW-DF2 in 2 if every adsorbate crowds every other), and wrongly in 3 of the 11 that didn't. It was off by 78 K (16%; +58 K) in 18 lowest reported temperatures of growth, against 47 K for guessing, and by 267 K (50%; +255 K) in 8 of decomposition, or 126 K (24%; +37 K) with graphite, against 86 K. Temperatures outside 50 to 650 °C count as those ends, and without graphite 9 of the 15 precursors didn't decompose below 650 °C. Most of the processes that grew the metal burn the ligands of Ru, Rh or Ir, and none confirms the model's growth from a chloride, or of a silicide or an aluminide. The model also missed our pass mark on published processes for Co, Cu, Ni, Pt, W and four nitrides, with no silicide or aluminide among them. They were listed beforehand, but the model was then changed after runs on closely related cycles, and a few weren't calculated. In rev-vdW-DF2 it grew the metal in 13 of 15 that did (7 if every adsorbate crowds every other, and 4 in RPBE), though two of those were only a Cu precursor's own decomposition. The count stayed at 13 until more of nitrogen's steps were added, which made it 14, but that came after these results had been seen, so the gain is no test. It grew the metal in just 2 of 12 more that had been set aside as poorer tests. It grew a conducting nitride in 2 of 10 that did, and only from 450 °C. Of 28 that gave an oxide, another nitride or nothing, it wrongly grew the conductor in 11 (4 with that crowding), and nothing in 14. With O₂ or O₃ as the only co-reactant, all 12 processes of Co, Cu, Ni and W really gave oxides, but it gave the metal in 7. It was off by a mean 122 K (23% of the absolute temperature; +89 K with its sign) in 11 lowest reported temperatures of growth, most of all on the nitrides, against 79 K for guessing their median. In 11 temperatures of decomposition, many only bounds and none on Cu or Ni, it was off by 264 K (51%; +264 K), or 135 K (26%; +84 K) with graphite, against 66 K. Those figures count as 650 °C the 2 that didn't grow below that, and the 7 that didn't decompose (1 with graphite)."], "members": [{"member": "Ru(0001)", "note": "None up to 923 K in RPBE. With shared crowding, 598 K. The cycles already deposit from 448 K in optB88-vdW (solid RuO2), and only the favouring of that solid keeps this from counting. How much of it would form wasn't calculated. At 275 °C rev-vdW-DF2 favours solid RuO2 after RuO4, by 0.18 eV an atom. The model keeps such atoms on top, for another dose to remove, so a real film may be less pure, or that solid. RuO3 leaves as fast as its vapour pressure in the model allows at 425 to 650 °C in rev-vdW-DF2; 625 to 650 °C in r²SCAN+rVV10; 450 to 650 °C in optB88-vdW. That rate is an upper bound, and the pressure can be several powers of ten off, so any etching, onset or end of growth there is unsure. Up to 400 °C the film is etched as RuO3 in only some functionals (375 to 400 °C in RPBE), so that may be their error. At 375 °C that gas's vapour pressure is about 1e-7 Pa in rev-vdW-DF2, 1e-12 Pa in r²SCAN+rVV10, 1e-7 Pa in optB88-vdW and 1e4 Pa in RPBE.", "rev-vdW-DF2": 423.0}, {"member": "Ru(10-11)", "note": "With shared crowding, 598 K. At 275 °C rev-vdW-DF2 favours solid RuO2 after RuO4, by 0.45 eV an atom. The model keeps such atoms on top, for another dose to remove, so a real film may be less pure, or that solid. In r²SCAN+rVV10 the equations couldn't be integrated at some temperatures up to 400 °C, which count as giving no growth. RuO3 leaves as fast as its vapour pressure in the model allows at 425 to 650 °C in rev-vdW-DF2; 625 to 650 °C in r²SCAN+rVV10; 450 to 650 °C in optB88-vdW. That rate is an upper bound, and the pressure can be several powers of ten off, so any etching, onset or end of growth there is unsure. Up to 400 °C the film is etched as RuO3 in only some functionals (325 to 400 °C in RPBE), so that may be their error. At 325 °C that gas's vapour pressure is about 1e-8 Pa in rev-vdW-DF2, 1e-14 Pa in r²SCAN+rVV10, 1e-9 Pa in optB88-vdW and 1e3 Pa in RPBE. In rev-vdW-DF2 at 50 to 150 °C the cycles leave over 1.5 units of adsorbed oxide on each nm². It's crowded by its footprint, a rough rule on which the growth can depend strongly.", "rev-vdW-DF2": 448.0, "r²SCAN+rVV10": 648.0, "optB88-vdW": 423.0, "RPBE": 423.0}, {"member": "Ru(10-15)", "note": "With shared crowding, 698 K. The cycles already deposit from 498 K in r²SCAN+rVV10 (solid RuO2), and only the favouring of that solid keeps this from counting. How much of it would form wasn't calculated. At 300 °C rev-vdW-DF2 favours solid RuO2 after RuO4, by 0.37 eV an atom. The model keeps such atoms on top, for another dose to remove, so a real film may be less pure, or that solid. In the model all sites are alike, and each fragment and top has the best place that was found, so on this face every site can act as the step's edge, and the terraces have no paths of their own. RuO3 leaves as fast as its vapour pressure in the model allows at 425 to 650 °C in rev-vdW-DF2; 625 to 650 °C in r²SCAN+rVV10; 450 to 650 °C in optB88-vdW. That rate is an upper bound, and the pressure can be several powers of ten off, so any etching, onset or end of growth there is unsure. Up to 400 °C the film is etched as RuO3 in only some functionals (300 to 400 °C in RPBE), so that may be their error. At 300 °C that gas's vapour pressure is about 1e-9 Pa in rev-vdW-DF2, 1e-15 Pa in r²SCAN+rVV10, 1e-10 Pa in optB88-vdW and 1e3 Pa in RPBE. In rev-vdW-DF2 at 50 to 175 °C the cycles leave over 1.5 units of adsorbed oxide on each nm². It's crowded by its footprint, a rough rule on which the growth can depend strongly.", "r²SCAN+rVV10": 523.0, "RPBE": 398.0}]}, {"quantity": "the lowest temperature at which the precursor by itself goes on depositing its metal, or a carbide, nitride, oxide or phosphide of it, in K", "methods_and_checks": ["Our own mean-field simulations of thermal ALD on one face of the film, every 25 °C from 50 to 650 °C, with rate constants from plane-wave DFT: rev-vdW-DF2's structures and vibrations, and each functional's single points. Doses are 10 Pa of the precursor for 2 s and 100 Pa of each co-reactant for 10 s. optB88-vdW is close kin to rev-vdW-DF2, and RPBE has no dispersion, which can give a molecule a false barrier to landing. The model has only the film's own surface and buries free carbon only where a quantity says so, so it can miss the decomposition that ends a real window. It assumes that by-products never return, so that an uphill cycle can run, that a dose of Si or B limits itself, and that just one layer of a compound film can react in a cycle, and mixes freely. It also assumes that H and a co-reactant's own species don't crowd the precursor's, though in DFT's layers they do. Many windows rest on that, so a note gives rev-vdW-DF2's value with shared crowding where it differs. Each cycle has its own list of steps, whose choice can change a carbon-bearing precursor's growth hundreds of times, and decide whether there is any. A full layer can jam, since a step's products need their whole size in it, which can give a false lack of growth. Growth can be very sensitive to those sizes: making one residue 7% smaller cut one cycle's a hundredfold, and giving fragments that differ only in H their own sizes, in place of one, moved some onsets by over 200 K, in several functionals alike. Growth counts as the film's where it's near its composition, the precursor doesn't go on depositing with its residues, and no one foreign solid stays favoured, with over one atom a nm² of its foreign elements on the face, through all the doses (in unlimited growth, the precursor's) of the last cycle, or of most of the last ones where they swing. One usually is after some dose, so a real film may be impure. Growth doesn't count as self-limited where a longer dose of the precursor, or of a co-reactant with Al or Zn, was found to raise the deposit steeply, to several layers. All four functionals put every checked deposition from a halide, a carbonyl or RuO4 too far uphill, by about half of its enthalpy's mean size, so a lack of growth, or etching, may be false even where they agree. This model missed our pass mark against published processes (70% of each outcome right, and temperatures within 50 K, better than guessing their median and 75% in order). So did an earlier version, whose cases guided its changes. It ran at its own doses, on flat faces, and is fitted to no case, but wasn't built blind to any. Growth counted, self-limited or not, at any temperature that the paper tried, unless one foreign solid stayed favoured. The figures are rev-vdW-DF2's. Its new cases are too few for a pass. Of 6 processes that grew the metal, it grew it in 3, but all of those are just old cases with one more dose. In 6 that grew an oxide or a nitride, it grew no metal, but nothing else either. For 7 precursors, its temperatures of decomposition were a mean 219 K from the published ones (42% of the absolute temperature; +162 K with its sign), or 120 K (23%; +40 K) if their carbon can become graphite, against 85 K for guessing their median. Many of the published ones are only upper bounds, and one is disputed. On the old cases, which are no test of the changes, it grew the metal in 19 of the 24 that did (RPBE in 4, and rev-vdW-DF2 in 2 if every adsorbate crowds every other), and wrongly in 3 of the 11 that didn't. It was off by 78 K (16%; +58 K) in 18 lowest reported temperatures of growth, against 47 K for guessing, and by 267 K (50%; +255 K) in 8 of decomposition, or 126 K (24%; +37 K) with graphite, against 86 K. Temperatures outside 50 to 650 °C count as those ends, and without graphite 9 of the 15 precursors didn't decompose below 650 °C. Most of the processes that grew the metal burn the ligands of Ru, Rh or Ir, and none confirms the model's growth from a chloride, or of a silicide or an aluminide. The model also missed our pass mark on published processes for Co, Cu, Ni, Pt, W and four nitrides, with no silicide or aluminide among them. They were listed beforehand, but the model was then changed after runs on closely related cycles, and a few weren't calculated. In rev-vdW-DF2 it grew the metal in 13 of 15 that did (7 if every adsorbate crowds every other, and 4 in RPBE), though two of those were only a Cu precursor's own decomposition. The count stayed at 13 until more of nitrogen's steps were added, which made it 14, but that came after these results had been seen, so the gain is no test. It grew the metal in just 2 of 12 more that had been set aside as poorer tests. It grew a conducting nitride in 2 of 10 that did, and only from 450 °C. Of 28 that gave an oxide, another nitride or nothing, it wrongly grew the conductor in 11 (4 with that crowding), and nothing in 14. With O₂ or O₃ as the only co-reactant, all 12 processes of Co, Cu, Ni and W really gave oxides, but it gave the metal in 7. It was off by a mean 122 K (23% of the absolute temperature; +89 K with its sign) in 11 lowest reported temperatures of growth, most of all on the nitrides, against 79 K for guessing their median. In 11 temperatures of decomposition, many only bounds and none on Cu or Ni, it was off by 264 K (51%; +264 K), or 135 K (26%; +84 K) with graphite, against 66 K. Those figures count as 650 °C the 2 that didn't grow below that, and the 7 that didn't decompose (1 with graphite)."], "members": [{"member": "Ru(0001)", "note": "None up to 923 K in rev-vdW-DF2 and RPBE. RuO3 leaves as fast as its vapour pressure in the model allows at 425 to 650 °C in rev-vdW-DF2; 625 to 650 °C in r²SCAN+rVV10; 450 to 650 °C in optB88-vdW. That rate is an upper bound, and the pressure can be several powers of ten off, so any etching, onset or end of growth there is unsure.", "r²SCAN+rVV10": 823.0, "optB88-vdW": 898.0}, {"member": "Ru(10-11)", "note": "None up to 923 K in RPBE. In RPBE it may lie at a temperature above 673 K whose equations couldn't be integrated. In r²SCAN+rVV10 the equations couldn't be integrated at some temperatures up to 400 °C, which count as giving no growth. RuO3 leaves as fast as its vapour pressure in the model allows at 425 to 650 °C in rev-vdW-DF2; 625 to 650 °C in r²SCAN+rVV10; 450 to 650 °C in optB88-vdW. That rate is an upper bound, and the pressure can be several powers of ten off, so any etching, onset or end of growth there is unsure. In rev-vdW-DF2 at 50 to 150 °C the cycles leave over 1.5 units of adsorbed oxide on each nm². It's crowded by its footprint, a rough rule on which the growth can depend strongly.", "rev-vdW-DF2": 673.0, "r²SCAN+rVV10": 698.0, "optB88-vdW": 673.0}, {"member": "Ru(10-15)", "note": "None up to 923 K in RPBE. In the model all sites are alike, and each fragment and top has the best place that was found, so on this face every site can act as the step's edge, and the terraces have no paths of their own. RuO3 leaves as fast as its vapour pressure in the model allows at 425 to 650 °C in rev-vdW-DF2; 625 to 650 °C in r²SCAN+rVV10; 450 to 650 °C in optB88-vdW. That rate is an upper bound, and the pressure can be several powers of ten off, so any etching, onset or end of growth there is unsure. In rev-vdW-DF2 at 50 to 175 °C the cycles leave over 1.5 units of adsorbed oxide on each nm². It's crowded by its footprint, a rough rule on which the growth can depend strongly.", "rev-vdW-DF2": 648.0, "r²SCAN+rVV10": 698.0, "optB88-vdW": 648.0}], "agreement": {"margin": 25.0, "all methods": {"on_each_member's_sign": {"agree": 3, "disagree": 0}, "on_each_pair's_order": {"agree": 2, "disagree": 0, "too_close_to_tell": 1}}, "optB88-vdW against r²SCAN+rVV10": {"on_each_member's_sign": {"agree": 3, "disagree": 0}, "on_each_pair's_order": {"agree": 2, "disagree": 0, "too_close_to_tell": 1}, "mean_difference": 0.0, "mean_absolute_difference_as_percent_of_the_mean_size": 6.8, "mean_absolute_difference_in_changes_between_members_as_percent_of_their_mean_size": 100.0}, "rev-vdW-DF2 against r²SCAN+rVV10": {"on_each_member's_sign": {"agree": 2, "disagree": 0}, "on_each_pair's_order": {"agree": 0, "disagree": 0, "too_close_to_tell": 1}, "mean_difference": -37.5, "mean_absolute_difference_as_percent_of_the_mean_size": 5.4, "mean_absolute_difference_in_changes_between_members_as_percent_of_their_mean_size": null}}}, {"quantity": "the width of the film's window of self-limited growth up to 400 °C, in K (25 for each temperature in it)", "methods_and_checks": ["Our own mean-field simulations of thermal ALD on one face of the film, every 25 °C from 50 to 650 °C, with rate constants from plane-wave DFT: rev-vdW-DF2's structures and vibrations, and each functional's single points. Doses are 10 Pa of the precursor for 2 s and 100 Pa of each co-reactant for 10 s. optB88-vdW is close kin to rev-vdW-DF2, and RPBE has no dispersion, which can give a molecule a false barrier to landing. The model has only the film's own surface and buries free carbon only where a quantity says so, so it can miss the decomposition that ends a real window. It assumes that by-products never return, so that an uphill cycle can run, that a dose of Si or B limits itself, and that just one layer of a compound film can react in a cycle, and mixes freely. It also assumes that H and a co-reactant's own species don't crowd the precursor's, though in DFT's layers they do. Many windows rest on that, so a note gives rev-vdW-DF2's value with shared crowding where it differs. Each cycle has its own list of steps, whose choice can change a carbon-bearing precursor's growth hundreds of times, and decide whether there is any. A full layer can jam, since a step's products need their whole size in it, which can give a false lack of growth. Growth can be very sensitive to those sizes: making one residue 7% smaller cut one cycle's a hundredfold, and giving fragments that differ only in H their own sizes, in place of one, moved some onsets by over 200 K, in several functionals alike. Growth counts as the film's where it's near its composition, the precursor doesn't go on depositing with its residues, and no one foreign solid stays favoured, with over one atom a nm² of its foreign elements on the face, through all the doses (in unlimited growth, the precursor's) of the last cycle, or of most of the last ones where they swing. One usually is after some dose, so a real film may be impure. Growth doesn't count as self-limited where a longer dose of the precursor, or of a co-reactant with Al or Zn, was found to raise the deposit steeply, to several layers. All four functionals put every checked deposition from a halide, a carbonyl or RuO4 too far uphill, by about half of its enthalpy's mean size, so a lack of growth, or etching, may be false even where they agree. This model missed our pass mark against published processes (70% of each outcome right, and temperatures within 50 K, better than guessing their median and 75% in order). So did an earlier version, whose cases guided its changes. It ran at its own doses, on flat faces, and is fitted to no case, but wasn't built blind to any. Growth counted, self-limited or not, at any temperature that the paper tried, unless one foreign solid stayed favoured. The figures are rev-vdW-DF2's. Its new cases are too few for a pass. Of 6 processes that grew the metal, it grew it in 3, but all of those are just old cases with one more dose. In 6 that grew an oxide or a nitride, it grew no metal, but nothing else either. For 7 precursors, its temperatures of decomposition were a mean 219 K from the published ones (42% of the absolute temperature; +162 K with its sign), or 120 K (23%; +40 K) if their carbon can become graphite, against 85 K for guessing their median. Many of the published ones are only upper bounds, and one is disputed. On the old cases, which are no test of the changes, it grew the metal in 19 of the 24 that did (RPBE in 4, and rev-vdW-DF2 in 2 if every adsorbate crowds every other), and wrongly in 3 of the 11 that didn't. It was off by 78 K (16%; +58 K) in 18 lowest reported temperatures of growth, against 47 K for guessing, and by 267 K (50%; +255 K) in 8 of decomposition, or 126 K (24%; +37 K) with graphite, against 86 K. Temperatures outside 50 to 650 °C count as those ends, and without graphite 9 of the 15 precursors didn't decompose below 650 °C. Most of the processes that grew the metal burn the ligands of Ru, Rh or Ir, and none confirms the model's growth from a chloride, or of a silicide or an aluminide. The model also missed our pass mark on published processes for Co, Cu, Ni, Pt, W and four nitrides, with no silicide or aluminide among them. They were listed beforehand, but the model was then changed after runs on closely related cycles, and a few weren't calculated. In rev-vdW-DF2 it grew the metal in 13 of 15 that did (7 if every adsorbate crowds every other, and 4 in RPBE), though two of those were only a Cu precursor's own decomposition. The count stayed at 13 until more of nitrogen's steps were added, which made it 14, but that came after these results had been seen, so the gain is no test. It grew the metal in just 2 of 12 more that had been set aside as poorer tests. It grew a conducting nitride in 2 of 10 that did, and only from 450 °C. Of 28 that gave an oxide, another nitride or nothing, it wrongly grew the conductor in 11 (4 with that crowding), and nothing in 14. With O₂ or O₃ as the only co-reactant, all 12 processes of Co, Cu, Ni and W really gave oxides, but it gave the metal in 7. It was off by a mean 122 K (23% of the absolute temperature; +89 K with its sign) in 11 lowest reported temperatures of growth, most of all on the nitrides, against 79 K for guessing their median. In 11 temperatures of decomposition, many only bounds and none on Cu or Ni, it was off by 264 K (51%; +264 K), or 135 K (26%; +84 K) with graphite, against 66 K. Those figures count as 650 °C the 2 that didn't grow below that, and the 7 that didn't decompose (1 with graphite)."], "members": [{"member": "Ru(0001)", "note": "With shared crowding, 100 K. At 275 °C rev-vdW-DF2 favours solid RuO2 after RuO4, by 0.18 eV an atom. The model keeps such atoms on top, for another dose to remove, so a real film may be less pure, or that solid. RuO3 leaves as fast as its vapour pressure in the model allows at 425 to 650 °C in rev-vdW-DF2; 625 to 650 °C in r²SCAN+rVV10; 450 to 650 °C in optB88-vdW. That rate is an upper bound, and the pressure can be several powers of ten off, so any etching, onset or end of growth there is unsure. Up to 400 °C the film is etched as RuO3 in only some functionals (375 to 400 °C in RPBE), so that may be their error. At 375 °C that gas's vapour pressure is about 1e-7 Pa in rev-vdW-DF2, 1e-12 Pa in r²SCAN+rVV10, 1e-7 Pa in optB88-vdW and 1e4 Pa in RPBE.", "rev-vdW-DF2": 275.0, "RPBE": 0.0}, {"member": "Ru(10-11)", "note": "With shared crowding, 75 K. At 275 °C rev-vdW-DF2 favours solid RuO2 after RuO4, by 0.45 eV an atom. The model keeps such atoms on top, for another dose to remove, so a real film may be less pure, or that solid. In r²SCAN+rVV10 the equations couldn't be integrated at some temperatures up to 400 °C, which count as giving no growth. RuO3 leaves as fast as its vapour pressure in the model allows at 425 to 650 °C in rev-vdW-DF2; 625 to 650 °C in r²SCAN+rVV10; 450 to 650 °C in optB88-vdW. That rate is an upper bound, and the pressure can be several powers of ten off, so any etching, onset or end of growth there is unsure. Up to 400 °C the film is etched as RuO3 in only some functionals (325 to 400 °C in RPBE), so that may be their error. At 325 °C that gas's vapour pressure is about 1e-8 Pa in rev-vdW-DF2, 1e-14 Pa in r²SCAN+rVV10, 1e-9 Pa in optB88-vdW and 1e3 Pa in RPBE. In rev-vdW-DF2 at 50 to 150 °C the cycles leave over 1.5 units of adsorbed oxide on each nm². It's crowded by its footprint, a rough rule on which the growth can depend strongly.", "r²SCAN+rVV10": 50.0, "optB88-vdW": 275.0, "RPBE": 150.0}, {"member": "Ru(10-15)", "note": "With shared crowding, 0 K. At 300 °C rev-vdW-DF2 favours solid RuO2 after RuO4, by 0.37 eV an atom. The model keeps such atoms on top, for another dose to remove, so a real film may be less pure, or that solid. In the model all sites are alike, and each fragment and top has the best place that was found, so on this face every site can act as the step's edge, and the terraces have no paths of their own. RuO3 leaves as fast as its vapour pressure in the model allows at 425 to 650 °C in rev-vdW-DF2; 625 to 650 °C in r²SCAN+rVV10; 450 to 650 °C in optB88-vdW. That rate is an upper bound, and the pressure can be several powers of ten off, so any etching, onset or end of growth there is unsure. Up to 400 °C the film is etched as RuO3 in only some functionals (300 to 400 °C in RPBE), so that may be their error. At 300 °C that gas's vapour pressure is about 1e-9 Pa in rev-vdW-DF2, 1e-15 Pa in r²SCAN+rVV10, 1e-10 Pa in optB88-vdW and 1e3 Pa in RPBE. In rev-vdW-DF2 at 50 to 175 °C the cycles leave over 1.5 units of adsorbed oxide on each nm². It's crowded by its footprint, a rough rule on which the growth can depend strongly.", "r²SCAN+rVV10": 175.0, "optB88-vdW": 200.0, "RPBE": 175.0}]}]}